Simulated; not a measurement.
{"formula": "Bi6Ti3MoO18", "space_group": "P1", "property": "elastic stiffness", "method": {"name": "r²SCAN, from the stresses under strains of about 1% with the atoms relaxed, at 0 K", "program": "dft", "known_error": "In our tests of r²SCAN on semiconductors and insulators without moments, the bulk modulus was typically 6% from the measured one (167 crystals), and the shear modulus 4%, mostly too high (57)."}, "notes": ["The constants are the independent ones, in Voigt's notation, with x along a and y in the plane of a and b.", "The first three moduli are a polycrystal's, as Hill's means of Reuss's and Voigt's bounds, and they give the sound speeds and the Debye temperature. The hydrostatic bulk modulus is a single crystal's, in the limit of zero pressure. The minimum conductivity is Cahill's estimate of what vibrations alone would carry in the same solid fully disordered, at high temperature, and isn't the crystal's.", "An elastically stable crystal can still have unstable vibrations.", "The values leave out spin–orbit coupling."], "structure": {"cell": {"a": 5.38, "b": 5.434, "c": 12.857, "alpha": 90.22, "beta": 101.76, "gamma": 89.95}, "sites": [["Bi", "1a", 0, 0, 0], ["Bi", "1a", 0.0545, 0.4996, 0.2022], ["Bi", "1a", 0.2609, 0.5013, 0.5866], ["Bi", "1a", 0.4579, 0.5191, -0.0007], ["Bi", "1a", 0.5963, 0.0157, 0.2058], ["Bi", "1a", 0.7419, 0.0021, 0.591], ["Ti", "1a", 0.1697, 0.9506, 0.4245], ["Ti", "1a", 0.3489, 0.9668, 0.775], ["Ti", "1a", 0.6781, 0.4482, 0.4249], ["Mo", "1a", 0.8446, 0.455, 0.7784], ["O", "1a", 0.0402, 0.697, 0.7415], ["O", "1a", 0.0539, 0.9522, 0.2866], ["O", "1a", 0.1076, 0.2085, 0.7429], ["O", "1a", 0.2596, 0.7307, 0.1021], ["O", "1a", 0.2782, 0.2347, 0.1023], ["O", "1a", 0.3381, 0.9033, 0.6142], ["O", "1a", 0.3534, 0.9151, 0.917], ["O", "1a", 0.3848, 0.6358, 0.4396], ["O", "1a", 0.4783, 0.1362, 0.4416], ["O", "1a", 0.5641, 0.6299, 0.7829], ["O", "1a", 0.6479, 0.1406, 0.7822], ["O", "1a", 0.6567, 0.4332, 0.2865], ["O", "1a", 0.6953, 0.4066, 0.6119], ["O", "1a", 0.7635, 0.7346, 0.1023], ["O", "1a", 0.7818, 0.2368, 0.1035], ["O", "1a", 0.9192, 0.709, 0.4693], ["O", "1a", 0.9738, 0.21, 0.4705], ["O", "1a", 0.9813, 0.438, 0.918]], "relaxed_in": "r²SCAN", "starting_structure": "a guess, made by putting other elements into another crystal's structure, and relaxing or resizing it with learned potentials"}, "values": {"bulk_modulus_GPa": 71.5, "shear_modulus_GPa": 49.2, "young_modulus_GPa": 120, "poisson_ratio": 0.22, "elastically_stable": true, "elastic_constants_GPa": {"C11": 179, "C12": 9.7, "C13": 58.0, "C22": 146, "C23": 42.3, "C33": 106, "C44": 54.1, "C55": 63.7, "C66": 36.6, "C14": 4.9, "C15": -0.8, "C16": 0.5, "C24": 4.2, "C25": -0.8, "C26": -4.0, "C34": 0.5, "C35": 0.9, "C36": -1.8, "C45": 0.6, "C46": 1.3, "C56": 4.4}, "density_g_per_cm3": 8.04, "hydrostatic_bulk_modulus_GPa": 70.8, "bulk_modulus_bounds_GPa": [70.8, 72.2], "shear_modulus_bounds_GPa": [46.1, 52.2], "universal_anisotropy_index": 0.69, "bulk_over_shear_modulus": 1.46, "young_moduli_along_x_y_z_GPa": [145, 127, 76.3], "linear_compressibilities_along_x_y_z_per_TPa": [3.56, 5.07, 5.49], "longitudinal_sound_speed_km_per_s": 4.13, "transverse_sound_speed_km_per_s": 2.47, "mean_sound_speed_km_per_s": 2.74, "debye_temperature_K": 345, "minimum_lattice_thermal_conductivity_W_per_m_K": 0.91}, "ground_state": {"method": "r²SCAN", "program": "dft", "energy_above_hull_meV_per_atom": 5, "magnetic_order": "none"}, "notes_on_the_results": {"notes": ["The remaining notes are on the crystal's structure and ground state.", "Without spin–orbit coupling, a wide gap in r²SCAN of an oxide of Bi is typically within about 10% of the measured edge of absorption."]}, "run_times": {"this_property": ["r²SCAN relaxation in a fixed cell for the elastic constants, 13 runs (28 atoms, 60 k-points): from 57 s (4 steps) to 4.4 min (8 steps) on 16 vCPUs, summing to 36 min."]}}